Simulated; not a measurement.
{"formula": "Na3CmI6", "space_group": "C2", "property": "Bader charges", "method": {"name": "r²SCAN+rVV10, with Bader's analysis of the density", "program": "our DFT code", "known_error": "In our tests on over 100 crystals, our DFT code's and VASP's mean charges of an element differed by 0.01 e in the median, and by about 0.3 e at most, in perchlorates, where our DFT code's match a calculation with all the electrons."}, "notes": ["A Bader charge is not an oxidation state: in a salt it's usually smaller, and in an alloy it also counts how the atoms share the space.", "Our own script averages the atoms' charges, and gives any maximum of the density on a bond between two like atoms of a non-metal or metalloid to those atoms.", "The values leave out spin–orbit coupling.", "The remaining notes are on the crystal's structure and ground state.", "Nearly all the compounds of Cm from which the hull is built are copies of like elements' compounds, so a missing competing phase is likelier than usual.", "The gap of a halide in r²SCAN+rVV10 is typically 25 to 35% too narrow, by our tests.", "With spin–orbit coupling a gap in r²SCAN+rVV10 is usually too narrow, so it needn't be nearer the real one than the gap without.", "r²SCAN+rVV10 can choose the wrong magnetic order, or give one to a crystal that really has none."], "caution": "The crystal's structure or ground state is in some doubt; see the notes after the results.", "structure": {"cell": {"a": 7.785, "b": 13.439, "c": 7.72, "beta": 109.96}, "sites": [["Na", "2a", 0, 0, 0], ["Na", "2a", 0, 0.3351, 0], ["Na", "2b", 0, 0.8367, 0.5], ["Cm", "2a", 0, 0.6669, 0], ["I", "4c", 0.2456, 0.8289, 0.2492], ["I", "4c", 0.2417, 0.6678, 0.7549], ["I", "4c", 0.2461, 0.5056, 0.2483]], "relaxed_in": "r²SCAN+rVV10", "starting_structure": "a guess, made by putting other elements into another crystal's structure, with its cell estimated from like compounds, by learned potentials and a fit to DFT's volumes"}, "values": {"mean_charges_e": {"Na": 0.87, "Cm": 1.81, "I": -0.73}, "mean_basin_volumes_Å3": {"Na": 10.0, "Cm": 21.5, "I": 53.9}}, "ground_state": {"method": "r²SCAN+rVV10", "program": "our DFT code", "energy_above_hull_meV_per_atom": 11, "magnetic_order": "ferromagnetic", "kind_of_order_is_decided_in_this_method": false}, "notes_on_the_results": {"notes": ["The remaining notes are on the crystal's structure and ground state.", "The magnetic order is undecided, since the lowest states are too close to rank with confidence. The spins lie 7.7 Å or more apart and hardly couple, so they would be paramagnetic at all but the lowest temperatures.", "The gap depends on the order: in r²SCAN+rVV10 and on the same k-points, another state, with opposed spins and no net moment, has a gap that is 0.10 eV wider."]}, "run_times": {"this_property": ["Our DFT code, r²SCAN+rVV10 single point with Bader charges (10 atoms, 150 k-points, spin-polarised): 1.7 min on 16 vCPUs (Intel Xeon)."]}}